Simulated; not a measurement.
{"material": "Fm-3m YN(100) on P-4m2 AlInP₂(001) [zincblende (100)]", "family": "junctions of semiconductors and insulators", "design": {"substrate": "AlInP2", "film": "YN", "fit": 1}, "method": "One abrupt interface between two stoichiometric slabs in vacuum, at 0 K, with the film strained to the substrate. Indices are on the axes of each space group's standard setting. Each crystal was relaxed beforehand in r²SCAN+rVV10 in VASP. The learned potential PET-MAD ranked its faces and endings, and with D3 chose the arrangement, and but for magnetic metals and some other magnets set the film's thinning and inner displacements and each slab's far face, which DFT holds as they are. r²SCAN+rVV10 in our DFT code (PAW, 480 eV, dipole correction) relaxed up to 6 Å on each side of the interface, and the same atoms of each slab alone, for up to three pairs of endings. The values are those of the pair with the highest work of separation less the cost of its two cuts, which is the potential's less what the bare slabs gain in DFT. A further search with PET-MAD and D3 then tried AlInP₂(001) with endings that keep alternate atoms of a plane, as on a chessboard. Its best pair of endings was relaxed in the same way, with its next if that was within 0.5 J/m², unless the potential put them over 1.5 J/m² behind the first search's best. They're ranked against single points of the first search's leading pair on that build, whose relaxed bare film they use where they share it. In that ranking the cuts' costs are from the bare slabs' DFT energies, with the potential's allowance for one face of a slab having relaxed more than the other. Any lead of under 0.4 J/m² then counts as a tie, as does one against a further pair that rests on the cost of a slab whose two faces are unlike. Band edges are those of the unstrained bulk crystals in HSE06, plus any spin–orbit shift, lined up by the atoms' potentials in each slab's middle, and followed to the interface along any field there. The spin–orbit shifts of AlInP₂ and YN are from r²SCAN in VASP.", "check_against_measurements": {"summary": "The valence offsets were compared with published measurements on 103 pairs, whatever face was measured, and the conduction offsets on 40, many of them derived from measured gaps. They were 0.91 and 0.93 eV off (root mean square). Half of the valence offsets were within 0.38 eV, but 19 missed by over 1 eV, and the worst by 3.9 eV. Sorted afterwards, those with a face that is said to be made neutral by a partly filled plane, or with a warning of a field, did no better than predicting no change, and those with a gap of over 6 eV were about 1.2 eV off. The work and the dipole are unchecked. About a fifth of the library was added after this comparison: most of its magnets, ordered alloys and semimetals, every crystal of over 24 atoms, and those with Pr, Nd or a noble gas.", "properties": {"valence offset": {"bar": "missed, with a mean error in a change of 0.92 eV, against a bar of 0.35 and 1.76 for predicting no change", "least_change_taken_as_resolved": "0.95 eV"}, "conduction offset": {"bar": "missed, with a mean error in a change of 0.70 eV, against a bar of 0.35 and 1.42 for predicting no change", "least_change_taken_as_resolved": "0.95 eV"}}}, "known_limit": "Our DFT code often warns that a k-mesh, which is shifted off Γ, lacks the crystal's symmetry. For 107 bulk crystals with that warning, the HSE06 gaps were within 0.1 eV of VASP's. Its effect on the slabs is untested.", "warnings": ["Under this face, AlInP₂'s ordered cell has planes with unlike shares of In and Al, where a random alloy's are alike. So its bare levels and the values belong to this ordering and ending, and needn't be the alloy's.", "AlInP₂ is a small ordered cell, which stands for a crystal whose mixed atoms are usually disordered. Its gap and band edges may differ from a random one's by a few tenths of an eV.", "Nothing tests how far the two crystals would react in time, or whether this interface could be grown. Other faces, endings or oxygen contents can give very different values."], "caution": "Some of these results are doubtful; see the notes after them.", "substrate": {"formula": "AlInP2", "space_group": "P-4m2", "lattice_lengths_A": [4.0, 4.0, 5.688], "face": "(001)", "cells_in_the_ending": 2, "outer_planes_before_relaxing": "Al, P₂ at 1.3 Å, In₂ at 2.8 Å", "on_the_relaxed_bare_face": "each element's outermost atom lies at a depth of 0.0 Å for Al, 0.1 Å for P and 1.7 Å for In", "hse06_gap_eV": 2.19, "r2scan_rvv10_gap_without_spin_orbit_coupling_eV": 1.84, "spin_orbit_coupling_included": true, "bare_ionisation_energy_eV": 5.53, "bare_electron_affinity_eV": 3.35}, "film": {"formula": "YN", "space_group": "Fm-3m", "lattice_lengths_A": [4.887, 4.887, 4.887], "face": "(100)", "cells_in_the_ending": 1, "outer_planes_before_relaxing": "YN, YN at 2.4 Å", "on_the_relaxed_bare_face": "each element's outermost atom lies at a depth of 0.0 Å for Y and 0.0 Å for N", "note": "The lattice lengths are the unstrained crystal's, and the bare levels the strained film's.", "hse06_gap_eV": 1.06, "r2scan_rvv10_gap_without_spin_orbit_coupling_eV": 0.55, "spin_orbit_coupling_included": true, "bare_ionisation_energy_eV": 4.43, "bare_electron_affinity_eV": 3.37}, "fit": "5 cells of YN(100) on 4 of AlInP₂(001), with [031] along [010], in 64.0 Å² and 164 atoms; the film is strained by +3.5% and +3.5% in the plane and −1.4% along its normal", "values": {"valence_offset_eV": -0.51, "conduction_offset_eV": -1.64, "work_of_separation_J_per_m2": 1.66, "shortest_distance_across_A": 1.86, "interface_dipole_eV": -1.62, "alignment": "staggered (type II), with the lower conduction edge in YN and the higher valence edge in AlInP₂"}, "standard_errors": {"work_of_separation_J_per_m2": 0.27, "valence_offset_eV": 0.06, "conduction_offset_eV": 0.06, "interface_dipole_eV": 0.17, "shortest_distance_across_A": 0.17}, "definitions": {"valence_offset_eV": "The film's valence edge less the substrate's.", "conduction_offset_eV": "The film's conduction edge less the substrate's.", "work_of_separation_J_per_m2": "The energy to part the interface into two relaxed slabs, with the film still strained.", "shortest_distance_across_A": "The shortest distance between an atom of the substrate and one of the film.", "interface_dipole_eV": "How far joining raises the film's levels against the substrate's, from where a common vacuum level puts them.", "standard_errors": "Rough allowances for tied endings, a field in a slab, charge in r²SCAN's bands or a semimetal's gap on the k-mesh. They aren't statistical, and leave out the method's own error."}, "search": ["the learned potential PET-MAD, with D3's dispersion, relaxed 32 placings in its first search and 30 more in its further one, and has a work of separation of 1.75 J/m² for the reported placing", "AlInP₂(001) is made neutral by a partly filled outer plane, and ends, before relaxing and in 2 cells of its face, in Al, P₂ at 1.3 Å, In₂ at 2.8 Å", "YN ends, before relaxing and in one cell of its face, in YN, YN at 2.4 Å", "AlInP₂'s indices are on its ordered cell's axes, and its (001) is the (100) face of its parent zincblende"], "other_endings": null, "bonding": "shortest distance across 1.86 Å (N–Al, the film's atom first); contacts within 1.17 times their covalent radii and 0.7 Å of both atoms' shortest: N–Al 3.1 per nm² at 1.86–1.87 Å, Y–P 9.4 per nm² at 2.87–3.25 Å", "structure": {"cell_A": [[0.0, 7.999, 0.0], [-7.999, 0.0, 0.0], [0.0, 0.0, 60.48]], "symbols": "Al P P In In P P Al Al P P In In P P Al Al P P In In P P Al Al P P In In P P Al Al P P In In P P Al Al P P In In P P Al Al P P In In P P Al Al P P In In P P Al Y N Y N Y N Y N Y N Y N Y N Y N Y N Y N Y N Y N Y N Y N Y N Y N Y N Y N Y N Y N Y N Y N Y N Y N Y N Y N Y N Y N Y N Y N Y N Y N Y N Y N Y N Y N Y N Y N Y N Y N Y N Y N Y N Y N Y N Y N Y N Y N Y N Y N", "substrate_atoms": 64, "positions_from_the_learned_potential_A": [[-6.0, 2.0, 7.92], [-6.0, 4.2, 7.98], [-2.0, 3.8, 7.98], [-0.0, 8.0, 9.6], [-0.0, 4.0, 9.6], [-8.0, 6.0, 11.17], [-0.0, 2.0, 11.17], [-6.0, 2.0, 12.45], [-6.0, 6.0, 12.45], [-6.0, 4.0, 13.75], [-2.0, 4.0, 13.75], [0.0, 0.0, 15.3], [0.0, 4.0, 15.3], [-0.0, 6.0, 16.85], [0.0, 2.0, 16.85], [-6.0, 2.0, 18.14], [-6.0, 6.0, 18.14], [-6.0, 4.0, 19.43], [-2.0, 4.0, 19.43], [0.0, 0.0, 20.98], [0.0, 4.0, 20.98], [-0.0, 6.0, 22.53], [0.0, 2.0, 22.53], [-6.0, 2.05, 23.82], [-6.02, 5.95, 23.83], [-6.06, 4.0, 25.23], [-1.99, 4.0, 25.24], [-7.98, 0.04, 26.63], [-0.02, 4.06, 26.93], [-7.64, 6.24, 28.37], [-0.34, 1.89, 28.35], [-5.52, 7.09, 28.98], [-2.01, 6.0, 7.92], [-2.0, 0.2, 7.98], [-6.0, 7.8, 7.98], [-4.0, 4.0, 9.6], [-4.0, 8.0, 9.6], [-4.0, 2.0, 11.17], [-4.0, 6.0, 11.17], [-2.0, 6.0, 12.45], [-2.0, 2.0, 12.45], [-2.0, 0.0, 13.75], [-6.0, 0.0, 13.75], [-4.0, 4.0, 15.3], [-4.0, 0.0, 15.3], [-4.0, 2.0, 16.85], [-4.0, 6.0, 16.85], [-2.0, 6.0, 18.14], [-2.0, 2.0, 18.14], [-2.0, 0.0, 19.43], [-6.0, 0.0, 19.43], [-4.0, 4.0, 20.98], [-4.0, 0.0, 20.98], [-4.0, 2.0, 22.53], [-4.0, 6.0, 22.53], [-2.0, 5.94, 23.83], [-1.98, 2.05, 23.83], [-1.9, 7.99, 24.98], [-6.05, 0.0, 24.99], [-4.05, 3.96, 26.8], [-3.96, 7.91, 26.34], [-4.48, 1.71, 28.12], [-3.57, 6.12, 28.13], [-2.42, 1.08, 29.0], [-2.36, 0.85, 52.56], [-7.96, 0.05, 52.54], [-4.75, 1.66, 50.23], [-2.36, 0.85, 50.25], [-2.36, 0.86, 47.81], [-3.15, 6.45, 47.81], [-7.95, 0.06, 45.4], [-2.36, 0.86, 45.4], [-2.36, 0.86, 42.99], [-1.56, 3.26, 42.99], [-4.75, 1.66, 40.58], [-2.36, 0.86, 40.58], [-2.36, 0.86, 38.17], [-3.15, 6.45, 38.17], [-4.75, 1.66, 35.76], [-2.36, 0.86, 35.76], [-2.39, 0.85, 33.32], [-1.56, 3.18, 33.34], [-4.84, 1.8, 30.97], [-2.33, 0.79, 30.83], [-7.15, 2.45, 52.56], [-4.76, 1.65, 52.54], [-1.55, 3.26, 50.23], [-7.16, 2.45, 50.25], [-7.15, 2.46, 47.81], [-7.95, 0.06, 47.81], [-4.75, 1.66, 45.4], [-7.15, 2.46, 45.4], [-7.15, 2.46, 42.99], [-6.35, 4.85, 42.99], [-1.56, 3.26, 40.58], [-7.15, 2.46, 40.58], [-7.15, 2.46, 38.17], [-7.95, 0.06, 38.17], [-1.56, 3.26, 35.76], [-7.15, 2.46, 35.76], [-7.2, 2.42, 33.38], [-6.35, 4.92, 33.33], [-1.5, 3.34, 31.01], [-7.06, 2.57, 31.15], [-0.76, 5.65, 52.56], [-6.36, 4.85, 52.54], [-3.15, 6.45, 50.23], [-0.76, 5.65, 50.25], [-0.76, 5.65, 47.81], [-1.56, 3.26, 47.81], [-6.35, 4.85, 45.4], [-0.76, 5.65, 45.4], [-0.76, 5.65, 42.99], [-7.95, 0.06, 42.99], [-3.15, 6.45, 40.58], [-0.76, 5.65, 40.58], [-0.76, 5.65, 38.17], [-1.56, 3.26, 38.17], [-3.15, 6.45, 35.76], [-0.76, 5.65, 35.76], [-0.72, 5.7, 33.38], [-7.96, 0.05, 33.27], [-3.07, 6.3, 30.96], [-0.85, 5.53, 31.15], [-5.55, 7.25, 52.56], [-3.16, 6.45, 52.54], [-7.95, 0.06, 50.23], [-5.56, 7.25, 50.25], [-5.55, 7.25, 47.81], [-6.35, 4.85, 47.81], [-3.15, 6.45, 45.4], [-5.55, 7.25, 45.4], [-5.55, 7.25, 42.99], [-4.75, 1.66, 42.99], [-7.95, 0.06, 40.58], [-5.55, 7.25, 40.58], [-5.55, 7.25, 38.17], [-6.35, 4.85, 38.17], [-7.95, 0.06, 35.76], [-5.55, 7.25, 35.76], [-5.53, 7.26, 33.31], [-4.72, 1.62, 33.34], [-7.96, 0.06, 30.86], [-5.59, 7.31, 30.83], [-3.95, 4.05, 52.56], [-1.56, 3.25, 52.54], [-6.35, 4.85, 50.23], [-3.96, 4.05, 50.25], [-3.95, 4.05, 47.81], [-4.75, 1.66, 47.81], [-1.56, 3.26, 45.4], [-3.95, 4.05, 45.4], [-3.95, 4.05, 42.99], [-3.15, 6.45, 42.99], [-6.35, 4.85, 40.58], [-3.95, 4.05, 40.58], [-3.95, 4.05, 38.17], [-4.75, 1.66, 38.17], [-6.35, 4.85, 35.76], [-3.95, 4.05, 35.76], [-3.95, 4.05, 33.37], [-3.19, 6.49, 33.33], [-6.42, 4.77, 30.99], [-3.94, 4.04, 31.1]], "relaxed_positions_A": [[-6.0, 2.0, 7.92], [-6.0, 4.2, 7.98], [-2.0, 3.8, 7.98], [-0.0, 8.0, 9.6], [-0.0, 4.0, 9.6], [-8.0, 6.0, 11.17], [-0.0, 2.0, 11.17], [-6.0, 2.0, 12.45], [-6.0, 6.0, 12.45], [-6.0, 4.0, 13.75], [-2.0, 4.0, 13.75], [0.0, 0.0, 15.3], [0.0, 4.0, 15.3], [0.0, 6.0, 16.85], [0.0, 2.0, 16.85], [-6.0, 2.0, 18.14], [-6.0, 6.0, 18.14], [-6.0, 4.0, 19.43], [-2.0, 4.0, 19.43], [0.0, 0.0, 20.98], [0.0, 4.0, 20.98], [0.0, 6.0, 22.53], [0.0, 2.0, 22.53], [-6.0, 2.05, 23.83], [-6.02, 5.95, 23.83], [-6.05, 4.0, 25.24], [-2.0, 4.0, 25.26], [-7.98, 0.05, 26.64], [-0.01, 4.07, 26.92], [-7.66, 6.24, 28.39], [-0.32, 1.89, 28.37], [-5.54, 7.11, 29.01], [-2.01, 6.0, 7.92], [-2.0, 0.2, 7.98], [-6.0, 7.8, 7.98], [-4.0, 4.0, 9.6], [-4.0, 8.0, 9.6], [-4.0, 2.0, 11.17], [-4.0, 6.0, 11.17], [-2.0, 6.0, 12.45], [-2.0, 2.0, 12.45], [-2.0, 0.0, 13.75], [-6.0, 0.0, 13.75], [-4.0, 4.0, 15.3], [-4.0, 0.0, 15.3], [-4.0, 2.0, 16.85], [-4.0, 6.0, 16.85], [-2.0, 6.0, 18.14], [-2.0, 2.0, 18.14], [-2.0, 0.0, 19.43], [-6.0, 0.0, 19.43], [-4.0, 4.0, 20.98], [-4.0, 0.0, 20.98], [-4.0, 2.0, 22.53], [-4.0, 6.0, 22.53], [-2.0, 5.94, 23.83], [-1.98, 2.06, 23.83], [-1.91, 8.0, 24.99], [-6.05, 0.01, 25.0], [-4.04, 3.96, 26.82], [-3.97, 7.92, 26.35], [-4.45, 1.7, 28.13], [-3.59, 6.14, 28.14], [-2.4, 1.04, 29.02], [-2.36, 0.85, 52.56], [-7.96, 0.05, 52.53], [-4.75, 1.65, 50.23], [-2.36, 0.85, 50.24], [-2.36, 0.85, 47.81], [-3.16, 6.45, 47.81], [-7.96, 0.05, 45.4], [-2.36, 0.85, 45.4], [-2.36, 0.85, 42.99], [-1.56, 3.25, 42.99], [-4.76, 1.65, 40.58], [-2.36, 0.85, 40.58], [-2.36, 0.85, 38.17], [-3.16, 6.45, 38.17], [-4.76, 1.65, 35.76], [-2.36, 0.85, 35.76], [-2.39, 0.85, 33.33], [-1.56, 3.17, 33.35], [-4.84, 1.82, 30.98], [-2.32, 0.76, 30.85], [-7.16, 2.45, 52.56], [-4.76, 1.65, 52.53], [-1.55, 3.25, 50.23], [-7.16, 2.45, 50.24], [-7.16, 2.45, 47.81], [-7.96, 0.05, 47.81], [-4.76, 1.65, 45.4], [-7.16, 2.45, 45.4], [-7.16, 2.45, 42.99], [-6.36, 4.85, 42.99], [-1.56, 3.25, 40.58], [-7.16, 2.45, 40.58], [-7.16, 2.45, 38.17], [-7.96, 0.05, 38.17], [-1.56, 3.25, 35.76], [-7.16, 2.45, 35.76], [-7.2, 2.41, 33.39], [-6.35, 4.93, 33.35], [-1.5, 3.34, 31.02], [-7.04, 2.59, 31.17], [-0.76, 5.65, 52.56], [-6.36, 4.85, 52.53], [-3.15, 6.45, 50.23], [-0.76, 5.65, 50.24], [-0.76, 5.65, 47.81], [-1.56, 3.25, 47.81], [-6.36, 4.85, 45.4], [-0.76, 5.65, 45.4], [-0.76, 5.65, 42.99], [-7.96, 0.05, 42.99], [-3.16, 6.45, 40.58], [-0.76, 5.65, 40.58], [-0.76, 5.65, 38.17], [-1.56, 3.25, 38.17], [-3.16, 6.45, 35.76], [-0.76, 5.65, 35.76], [-0.71, 5.7, 33.39], [-7.96, 0.05, 33.29], [-3.07, 6.28, 30.96], [-0.86, 5.51, 31.18], [-5.56, 7.25, 52.56], [-3.16, 6.45, 52.53], [-7.95, 0.05, 50.23], [-5.56, 7.25, 50.24], [-5.56, 7.25, 47.81], [-6.36, 4.85, 47.81], [-3.16, 6.45, 45.4], [-5.56, 7.25, 45.4], [-5.56, 7.25, 42.99], [-4.76, 1.65, 42.99], [-7.96, 0.05, 40.58], [-5.56, 7.25, 40.58], [-5.56, 7.25, 38.17], [-6.36, 4.85, 38.17], [-7.96, 0.05, 35.76], [-5.56, 7.25, 35.76], [-5.53, 7.25, 33.32], [-4.72, 1.62, 33.35], [-7.96, 0.06, 30.88], [-5.61, 7.33, 30.86], [-3.96, 4.05, 52.56], [-1.56, 3.25, 52.53], [-6.35, 4.85, 50.23], [-3.96, 4.05, 50.24], [-3.96, 4.05, 47.81], [-4.76, 1.65, 47.81], [-1.56, 3.25, 45.4], [-3.96, 4.05, 45.4], [-3.96, 4.05, 42.99], [-3.16, 6.45, 42.99], [-6.36, 4.85, 40.58], [-3.96, 4.05, 40.58], [-3.96, 4.05, 38.17], [-4.76, 1.65, 38.17], [-6.36, 4.85, 35.76], [-3.96, 4.05, 35.76], [-3.96, 4.05, 33.38], [-3.19, 6.48, 33.34], [-6.42, 4.77, 31.01], [-3.94, 4.04, 31.12]], "largest_force_eV_per_A": 0.041}, "notes_on_the_results": {"warnings": ["AlInP₂'s bare levels, and so the dipole, are those of its partly filled plane, and may be far from a real surface's. So may the line-up, where the crystals hardly bond.", "In the slab of YN, the elements' potentials have shifted from the bulk's by amounts that differ by 0.27 eV, and their mean places its edges.", "The joined cell has rearranged, moving an atom of Al in AlInP₂ by 1.3 Å, and another search could end elsewhere.", "Another arrangement ties with the reported one, so its values could have come first.", "The comparison with measurements was made on an earlier build than this pair's runs, and wasn't repeated on theirs."], "why_null": "Values of other_endings that aren't known to be sound are left out."}, "run_times": ["structure search with the learned potential PET-MAD and D3 (164 atoms): 218 s on 16 vCPUs (AMD EPYC).", "r²SCAN+rVV10 potentials and edges of a bulk crystal in our DFT code, 2 runs (2 to 4 atoms): 4 to 5 s each on 16 vCPUs (AMD EPYC).", "HSE06 band edges of a bulk crystal in our DFT code, 2 runs (2 to 4 atoms): 5 to 7 s each on 16 vCPUs (AMD EPYC).", "r²SCAN+rVV10 relaxation of a slab in our DFT code, 3 runs (64 to 164 atoms): 26 to 228 s each on 16 vCPUs (AMD EPYC).", "r²SCAN+rVV10 single point of a slab in our DFT code, 3 runs (64 to 164 atoms): 24 to 259 s each on 16 vCPUs (AMD EPYC).", "structure search with the learned potential PET-MAD and D3 (164 atoms): 291 s on 16 vCPUs (AMD EPYC).", "r²SCAN+rVV10 single point of a slab in our DFT code, 3 runs (164 atoms): 152 to 421 s each on 32 vCPUs (Intel Xeon).", "r²SCAN+rVV10 single point of a slab in our DFT code, 3 runs (64 atoms): 105 to 131 s each on 8 vCPUs (Intel Xeon).", "r²SCAN+rVV10 single point of a slab in our DFT code (100 atoms): 118 s on 16 vCPUs (Intel Xeon).", "potentials and band edges of a bulk crystal in our DFT code, in r²SCAN+rVV10, 2 runs (2 to 4 atoms): 5 to 9 s each on 16 vCPUs (Intel Xeon).", "r²SCAN+rVV10 relaxation of a slab in our DFT code, 2 runs (164 atoms): 284 to 472 s each on 16 vCPUs (Intel Xeon).", "r²SCAN+rVV10 relaxation of a slab in our DFT code, 2 runs (64 atoms): 94 to 151 s each on 8 vCPUs (Intel Xeon).", "energies of bare slabs, with their faces cut and relaxed, in the learned potential PET-MAD with D3, 2 runs (64 atoms): 30 to 33 s each on 4 vCPUs (AMD EPYC).", "HSE06 band edges of AlInP₂, at listed points and over the zone, in our DFT code (4 atoms): 9 s on 16 vCPUs (AMD EPYC).", "HSE06 band edges of YN, at listed points and over the zone, in our DFT code (2 atoms): 8 s on 16 vCPUs (Intel Xeon)."]}